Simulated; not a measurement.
{"reaction": "RuH3Cl + SiH4 → RuH4 + SiH3Cl", "what": "Exchange of ligands in the gas: Cl on Ru changes places with H on the Si of SiH4.", "about": "One reaction of two uncharged molecules in the gas. The first is a precursor for atomic layer or chemical vapour deposition, a fragment of one or the product of its earlier exchanges, and the other a co-reactant, etchant, by-product or radical that it may meet. Such reactions run where doses overlap, and are only analogues of those on a surface. The reaction was listed by rule, so the same pair may react faster in another way, and its molecules may never have been made. Each is taken as a monomer, though some, such as BH3 and many of Al's, dimerise. Formulas show which atoms are joined, and no multiple bonds.", "method": {"program": "PySCF 2.15.1, in Gaussian basis sets with density fitting. Elements beyond Kr have scalar-relativistic core potentials, and lighter ones no relativity.", "search": "The learned potential OrbMol-v2 searched each molecule's shapes, conformers and spins. It sought the path from random guesses with the bonds half made, and by drawing the free molecules together, and followed each saddle down on both sides. Isomers of one complex are taken to interconvert freely.", "structures": "The lowest few forms of each molecule and the lowest path's saddles were relaxed in ωB97X-D3(BJ), in def2-TZVP with def2-SVP on C and H. So were that path's intermediates, and the reactants' complex and the deepest one where the potential binds them by over 34 kJ/mol, in one whole spin. That functional also gave the harmonic vibrations (by finite differences), the dipoles, the Mayer bond orders and the Hirshfeld charges, whose free atoms are spherical, spin-restricted Hartree–Fock ones.", "energies": "Single points on those structures in def2-TZVPD, with no counterpoise correction. ωB97M-V is the main method, and each molecule has the spin that is lowest in it. Open shells are unrestricted, and so is a singlet saddle, pair's complex or molecule with a partly filled d shell, where ωB97X-D3(BJ) finds that lower. Those states were tested for stability only in that functional, from which the others start. The d⁰ molecules of Cr, Ru and Os were tested too, unless a doubt says otherwise, but are taken as open shells only where all four functionals prefer that by 8 kJ/mol or more, since exact exchange favours it. Other singlet molecules are restricted and untested. r²SCAN has no exact exchange, and usually puts barriers too low. Spin–orbit coupling is left out, but for the levels of free O, OH and halogen atoms, which are from separate first-order PBE0 runs in our DFT code.", "CCSD(T)": "On restricted Hartree–Fock orbitals with a frozen core, in def2-TZVPP, plus MP2's change on going to def2-QZVPP. It isn't extrapolated to a complete basis. Transition metals' outer s and p shells, and the d shells of Ga to Br and In to I, are correlated in these valence bases with no counterpoise correction, which overbinds their saddles and complexes (by up to 26 kJ/mol, or 39%, in a few tests in MP2).", "thermal_terms": "Ideal gases at 1 bar, of rigid rotors with unscaled harmonic vibrations, each in one conformer. The entropy of modes under about 100 cm⁻¹ is damped by Grimme's formula. All the methods share these terms."}, "known_errors": ["Against measurements on small molecules, ωB97M-V missed three of our five marks. Its reaction enthalpies are off by 7 kJ/mol on average (8%) in 27 cases with no transition metal, which passed, and by 20 (24%) in 14 with one, which missed. Its 16 rates of abstraction are off threefold on average, which passed. Its 12 other rates are off twentyfold, and their changes between like cases by 106%, which missed. The worst are its only two of transition metals: Ti(NMe2)4 with NH3 is ten million times too slow, for no known reason, and Fe(CO)4 with H2, which changes spin, 20,000 times too fast. Its 20 activation energies are off by 7 kJ/mol (42%), which missed. In that order CCSD(T), which lacks that Ti case, is off by 6%, 16%, elevenfold, eightfold and 21%. Four more cases have no calculated rate. Nearly all the rates are of silanes and germanes, and none is of Mo, W, Ru, Rh or Ir, nor of an exchange between centres, a silylation, an addition to an oxo or a transfer of O.", "In 47 random cases with a rate, most of them small, a separate search from other random starts gave one over ten times higher in 1 (2%), by 300,000 times, and over ten times lower in 2.", "DFT refines only the potential's lowest saddle for a stage, unless that fails. "], "caution": "Some of these results are doubtful; see the notes after them.", "molecules": {"RuH3Cl": {"spin": "singlet", "reacting_bonds": ["Ru–Cl 2.20 Å, order 1.07"], "charges_e": ["Ru +0.36"], "dipole_D": 3.39, "symmetry_number": 1}, "SiH4": {"spin": "singlet", "reacting_bonds": ["Si–H 1.48 Å, order 0.96"], "charges_e": ["Si +0.29"], "dipole_D": 0.0, "symmetry_number": 12}, "RuH4": {"spin": "singlet", "reacting_bonds": ["Ru–H 1.55 Å, order 0.96"], "charges_e": ["Ru +0.28"], "dipole_D": 2.78, "symmetry_number": 3}, "SiH3Cl": {"spin": "singlet", "reacting_bonds": ["Si–Cl 2.05 Å, order 1.13"], "charges_e": ["Si +0.34"], "dipole_D": 1.34, "symmetry_number": 3}}, "reaction_enthalpy_at_298_K_kJ_mol": {"ωB97M-V": -17.1, "PW6B95-D3(BJ)": -14.7, "PBE0-D3(BJ)": -19.2, "r²SCAN-D4": -18.4, "CCSD(T)": -22.8, "range": "8.1 kJ/mol, 44% of their mean size", "signs": "agree"}, "of_which_zero_point_kJ_mol": 1.9, "reaction_entropy_at_298_K_J_mol_K": -1.2, "ωB97M-V_reaction_free_energy_at_1_bar_kJ_mol": {"100 °C": -16.6, "200 °C": -16.3, "300 °C": -16.1, "400 °C": -15.8}, "paths": [{"whole_spin": "singlet", "tries": 240, "path": "None was found, which doesn't show that the reaction is slow."}], "doubts": ["Some of these results are doubtful; see the notes after them."], "notes_on_the_results": {"caution": ["No triplet minimum was found for RuH3Cl. In ωB97X-D3(BJ) every such start rearranged, the best to a form at least 13 kJ/mol lower, in which a new H–H bond has formed. So the values below are for a high-lying singlet, and not for what would really be there."], "doubts": ["In ωB97X-D3(BJ) RuH3Cl has a triplet form at least 13 kJ/mol lower, in which a new H–H bond has formed, so it may not last.", "In DFT a singlet complex of the two, or a descent from their saddle, relaxed to a form with a new H–H bond, which isn't listed. So the pair may lose H2 instead of giving these products."]}, "run_times": ["search over shapes, conformers and spins, with the learned potential OrbMol-v2, 4 runs (5 atoms): 12 to 35 s each on 4 vCPUs (AMD EPYC, Intel Xeon).", "ωB97X-D3(BJ) relaxations and vibrations, and single points in four functionals, in PySCF, 2 runs (5 atoms): 259 to 607 s each on 16 vCPUs (AMD EPYC).", "ωB97X-D3(BJ) relaxations and vibrations, and single points in four functionals, in PySCF, 2 runs (5 atoms): 24 to 37 s each on 4 vCPUs (AMD EPYC).", "search for a reaction's path, with the learned potential OrbMol-v2, 2 runs (10 atoms): 231 to 422 s each on 16 vCPUs (AMD EPYC).", "ωB97X-D3(BJ) relaxation of a complex, in PySCF (10 atoms): 117 s on 8 vCPUs (AMD EPYC).", "CCSD(T) in a triple-zeta basis, and MP2 in that and a quadruple-zeta one, in PySCF, 4 runs (5 atoms): 24 to 124 s each on 4 vCPUs (AMD EPYC, Intel Xeon)."]}